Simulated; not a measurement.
{"series": "Adsorption of WF6 on amorphous HfO₂", "what_changes": "how the surface is ended", "about": "These values are gathered from the members' own records, and the series may have further members that aren't given here. A pair of members is compared in the methods that have both. The methods disagree on it if two put it in opposite orders, each by more than any stated margin, and it's otherwise too close to tell if one is within that margin. Signs are counted likewise. A percentage is null where the mean size is within the margin. Agreement between methods doesn't show that they're right.", "quantities": [{"quantity": "adsorption energy, in eV", "methods_and_checks": ["Plane-wave PAW DFT, with one adsorbate in a periodic slab's cell. A learned potential proposed the poses, r²SCAN+rVV10 relaxed the best, and the other functionals took its lowest structure, which they relaxed again on metals and left as it was elsewhere, so another form may be lower in them. Each value is for the lowest structure found in which the adsorbate stays whole, counted from the clean slab and the free adsorbate, and is negative for binding. A member that reacted in every start, or in effect in its lowest structure, is missing. Reactions weren't searched for and no barrier was calculated, so a member with no remark on a lower product may be only metastable too. Members can also differ in their cell, as each one's coverage shows, and unlike surfaces in their slab's thickness and in how fully they're ended."], "members": [{"member": "bare amorphous HfO₂", "note": "0.8 per nm²; W bonded to the surface's O at 1.76 Å, with 3 Hf–O bonds of the slab opened; the search also met a lower product of a reaction, at -3.46 eV in r²SCAN+rVV10; its class is unchecked against measurements", "r²SCAN+rVV10": -2.8, "rev-vdW-DF2": -2.17, "RPBE-D3": -1.59, "HSE06-D3": -2.72, "ωB97M-V": -2.8}, {"member": "amorphous HfO₂ with 6.7 F per nm²", "note": "0.8 per nm²; W bonded to the surface's O at 1.80 Å, with 3 Hf–O and 1 Hf–F bonds of the slab opened, reaching below the outermost atoms; counted from a metastable form of the clean slab; its class is unchecked against measurements", "r²SCAN+rVV10": -1.71, "rev-vdW-DF2": -1.0, "RPBE-D3": -0.38, "HSE06-D3": -1.45, "ωB97M-V": -1.71}, {"member": "amorphous HfO₂ with 6.7 OH per nm²", "note": "0.8 per nm²; W bonded to the surface's O at 1.77 Å, hydrogen-bonded, with 2 Hf–O and 1 O–H bonds of the slab opened, reaching below the outermost atoms; its class is unchecked against measurements", "r²SCAN+rVV10": -2.47, "rev-vdW-DF2": -1.96, "RPBE-D3": -1.61, "HSE06-D3": -2.37, "ωB97M-V": -2.49}], "agreement": {"margin": 0.05, "all methods": {"on_each_member's_sign": {"agree": 3, "disagree": 0}, "on_each_pair's_order": {"agree": 2, "disagree": 0, "too_close_to_tell": 1}}, "rev-vdW-DF2 against r²SCAN+rVV10": {"on_each_member's_sign": {"agree": 3, "disagree": 0}, "on_each_pair's_order": {"agree": 3, "disagree": 0}, "mean_difference": 0.617, "mean_absolute_difference_as_percent_of_the_mean_size": 26.5, "mean_absolute_difference_in_changes_between_members_as_percent_of_their_mean_size": 18.3}, "RPBE-D3 against r²SCAN+rVV10": {"on_each_member's_sign": {"agree": 3, "disagree": 0}, "on_each_pair's_order": {"agree": 2, "disagree": 0, "too_close_to_tell": 1}, "mean_difference": 1.13, "mean_absolute_difference_as_percent_of_the_mean_size": 48.7, "mean_absolute_difference_in_changes_between_members_as_percent_of_their_mean_size": 43.1}, "HSE06-D3 against r²SCAN+rVV10": {"on_each_member's_sign": {"agree": 3, "disagree": 0}, "on_each_pair's_order": {"agree": 3, "disagree": 0}, "mean_difference": 0.147, "mean_absolute_difference_as_percent_of_the_mean_size": 6.3, "mean_absolute_difference_in_changes_between_members_as_percent_of_their_mean_size": 16.5}, "ωB97M-V against r²SCAN+rVV10": {"on_each_member's_sign": {"agree": 3, "disagree": 0}, "on_each_pair's_order": {"agree": 3, "disagree": 0}, "mean_difference": -0.00667, "mean_absolute_difference_as_percent_of_the_mean_size": 0.3, "mean_absolute_difference_in_changes_between_members_as_percent_of_their_mean_size": 1.8}}}]}